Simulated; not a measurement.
{"series": "Adsorption of the radicals CH3, NH2, OH and F on bare C54-TiSi₂(001), beyond DFT", "what_changes": "the element", "about": "These values are gathered from the members' own records, and the series may have further members that aren't given here. A pair of members is compared in the methods that have both. The methods disagree on it if two put it in opposite orders, each by more than any stated margin, and it's otherwise too close to tell if one is within that margin. Signs are counted likewise. A percentage is null where the mean size is within the margin. Agreement between methods doesn't show that they're right.", "quantities": [{"quantity": "adsorption energy, in eV", "methods_and_checks": ["Plane-wave PAW DFT, with one adsorbate in a periodic slab's cell. A learned potential proposed the poses, r²SCAN+rVV10 relaxed the best, and the other functionals took its lowest structure, which they relaxed again on metals and left as it was elsewhere, so another form may be lower in them. Each value is for the lowest structure found in which the adsorbate stays whole, counted from the clean slab and the free adsorbate, and is negative for binding. A member that reacted in every start, or in effect in its lowest structure, is missing. Reactions weren't searched for and no barrier was calculated, so a member with no remark on a lower product may be only metastable too. Members can also differ in their cell, as each one's coverage shows, and unlike surfaces in their slab's thickness and in how fully they're ended. The methods beyond DFT are single points on r²SCAN+rVV10's structures. The RPA takes the whole slab and PBEsol's orbitals, and rSE adds renormalised single excitations. A CCSD(T)-corrected value is RPA+rSE's on the slab, or failing that r²SCAN+rVV10's, plus CCSD(T)'s difference from it on a capped cluster."], "members": [{"member": "NH2", "note": "0.6 per nm²; N bonded to the surface's Ti at 2.25 Å; counted from a metastable form of the clean slab; in r²SCAN+rVV10 its class is unchecked against measurements; in RPA its class is unchecked against measurements", "RPA": -3.5, "r²SCAN+rVV10": -3.66, "rev-vdW-DF2": -3.73, "optB88-vdW": -3.7, "RPBE": -3.16}, {"member": "OH", "note": "0.6 per nm²; O bonded to the surface's Ti at 1.82 Å; counted from a metastable form of the clean slab; in r²SCAN+rVV10 its class is unchecked against measurements; in RPA its class is unchecked against measurements", "RPA": -3.91, "r²SCAN+rVV10": -4.37, "rev-vdW-DF2": -4.48, "optB88-vdW": -4.46, "RPBE": -4.01}, {"member": "F", "note": "0.6 per nm²; F bonded to the surface's Ti at 1.80 Å; counted from a metastable form of the clean slab; in r²SCAN+rVV10 its class is unchecked against measurements; in RPA its class is unchecked against measurements", "RPA": -4.95, "r²SCAN+rVV10": -5.69, "rev-vdW-DF2": -5.82, "optB88-vdW": -5.81, "RPBE": -5.4}], "agreement": {"margin": 0.05, "all methods": {"on_each_member's_sign": {"agree": 3, "disagree": 0}, "on_each_pair's_order": {"agree": 3, "disagree": 0}}, "r²SCAN+rVV10 against RPA": {"on_each_member's_sign": {"agree": 3, "disagree": 0}, "on_each_pair's_order": {"agree": 3, "disagree": 0}, "mean_difference": -0.453, "mean_absolute_difference_as_percent_of_the_mean_size": 11.0, "mean_absolute_difference_in_changes_between_members_as_percent_of_their_mean_size": 40.0}, "rev-vdW-DF2 against RPA": {"on_each_member's_sign": {"agree": 3, "disagree": 0}, "on_each_pair's_order": {"agree": 3, "disagree": 0}, "mean_difference": -0.557, "mean_absolute_difference_as_percent_of_the_mean_size": 13.5, "mean_absolute_difference_in_changes_between_members_as_percent_of_their_mean_size": 44.1}, "optB88-vdW against RPA": {"on_each_member's_sign": {"agree": 3, "disagree": 0}, "on_each_pair's_order": {"agree": 3, "disagree": 0}, "mean_difference": -0.537, "mean_absolute_difference_as_percent_of_the_mean_size": 13.0, "mean_absolute_difference_in_changes_between_members_as_percent_of_their_mean_size": 45.5}, "RPBE against RPA": {"on_each_member's_sign": {"agree": 3, "disagree": 0}, "on_each_pair's_order": {"agree": 3, "disagree": 0}, "mean_difference": -0.07, "mean_absolute_difference_as_percent_of_the_mean_size": 7.2, "mean_absolute_difference_in_changes_between_members_as_percent_of_their_mean_size": 54.5}}}]}